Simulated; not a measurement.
{"reaction": "Ir(MeCp)(chd) + OH → Ir(cyclo[CH2CHCHCHCHCH])(MeCp) + H2O", "what": "Abstraction in the gas: OH takes H from C.", "abbreviations": {"MeCp": "methylcyclopentadienyl, C6H7", "chd": "1,3-cyclohexadiene, C6H8"}, "about": "One reaction of two uncharged molecules in the gas. The first is a precursor for atomic layer or chemical vapour deposition, a fragment of one or the product of its earlier exchanges, and the other a co-reactant, etchant, by-product or radical that it may meet. Such reactions run where doses overlap, and are only analogues of those on a surface. The reaction was listed by rule, so the same pair may react faster in another way, and its molecules may never have been made. Each is taken as a monomer, though some, such as BH3 and many of Al's, dimerise. Formulas show which atoms are joined, and no multiple bonds.", "method": {"program": "PySCF 2.15.1, in Gaussian basis sets with density fitting. Elements beyond Kr have scalar-relativistic core potentials, and lighter ones no relativity.", "search": "The learned potential OrbMol-v2 searched each molecule's shapes, conformers and spins. It sought the path from random guesses with the bonds half made, and by drawing the free molecules together, and followed each saddle down on both sides. Isomers of one complex are taken to interconvert freely.", "structures": "The lowest few forms of each molecule and the lowest path's saddles were relaxed in ωB97X-D3(BJ), in def2-TZVP with def2-SVP on C and H. So were that path's intermediates, and the reactants' complex and the deepest one where the potential binds them by over 34 kJ/mol, in one whole spin. That functional also gave the harmonic vibrations (by finite differences), the dipoles, the Mayer bond orders and the Hirshfeld charges, whose free atoms are spherical, spin-restricted Hartree–Fock ones.", "energies": "Single points on those structures in def2-TZVPD, with no counterpoise correction. ωB97M-V is the main method, and each molecule has the spin that is lowest in it. Open shells are unrestricted, and so is a singlet saddle, pair's complex or molecule with a partly filled d shell, where ωB97X-D3(BJ) finds that lower. Those states were tested for stability only in that functional, from which the others start. The d⁰ molecules of Cr, Ru and Os were tested too, unless a doubt says otherwise, but are taken as open shells only where all four functionals prefer that by 8 kJ/mol or more, since exact exchange favours it. Other singlet molecules are restricted and untested. r²SCAN has no exact exchange, and usually puts barriers too low. Spin–orbit coupling is left out, but for the levels of free O, OH and halogen atoms, which are from separate first-order PBE0 runs in our DFT code.", "thermal_terms": "Ideal gases at 1 bar, of rigid rotors with unscaled harmonic vibrations, each in one conformer. The entropy of modes under about 100 cm⁻¹ is damped by Grimme's formula. All the methods share these terms.", "rates": "Transition-state theory from the free reactants over each saddle, with Eckart's tunnelling. That is in series with their meeting, as hard spheres 5 Å across, and with the products' parting, by detailed balance with such a meeting (or for a single product, with its falling apart at kT/h). They're forward rates, in the limit of high pressure, with any complex in a steady state. An error of 10 kJ/mol changes one eightfold at 300 °C. The shared entropies' error can be tenfold too, and isn't in the spread."}, "known_errors": ["Against measurements on small molecules, ωB97M-V missed three of our five marks. Its reaction enthalpies are off by 7 kJ/mol on average (8%) in 27 cases with no transition metal, which passed, and by 20 (24%) in 14 with one, which missed. Its 16 rates of abstraction are off threefold on average, which passed. Its 12 other rates are off twentyfold, and their changes between like cases by 106%, which missed. The worst are its only two of transition metals: Ti(NMe2)4 with NH3 is ten million times too slow, for no known reason, and Fe(CO)4 with H2, which changes spin, 20,000 times too fast. Its 20 activation energies are off by 7 kJ/mol (42%), which missed. In that order CCSD(T), which lacks that Ti case, is off by 6%, 16%, elevenfold, eightfold and 21%. Four more cases have no calculated rate. Nearly all the rates are of silanes and germanes, and none is of Mo, W, Ru, Rh or Ir, nor of an exchange between centres, a silylation, an addition to an oxo or a transfer of O.", "In 47 random cases with a rate, most of them small, a separate search from other random starts gave one over ten times higher in 1 (2%), by 300,000 times, and over ten times lower in 2.", "DFT refines only the potential's lowest saddle for a stage, unless that fails. "], "molecules": {"Ir(MeCp)(chd)": {"spin": "singlet", "reacting_bonds": ["C–H 1.11 Å, order 0.93"], "charges_e": ["Ir +0.15", "C -0.08"], "dipole_D": 1.13, "symmetry_number": 1}, "OH": {"spin": "doublet", "dipole_D": 1.75, "symmetry_number": 1}, "Ir(cyclo[CH2CHCHCHCHCH])(MeCp)": {"spin": "doublet", "charges_e": ["Ir +0.15"], "dipole_D": 1.34, "symmetry_number": 1}, "H2O": {"spin": "singlet", "reacting_bonds": ["O–H 0.96 Å, order 1.00"], "dipole_D": 2.05, "symmetry_number": 2}}, "reaction_enthalpy_at_298_K_kJ_mol": {"ωB97M-V": -113.4, "PW6B95-D3(BJ)": -120.5, "PBE0-D3(BJ)": -117.1, "r²SCAN-D4": -125.9, "range": "12.5 kJ/mol, 10% of their mean size", "signs": "agree"}, "of_which_zero_point_kJ_mol": -4.6, "reaction_entropy_at_298_K_J_mol_K": 14.5, "ωB97M-V_reaction_free_energy_at_1_bar_kJ_mol": {"100 °C": -118.9, "200 °C": -120.7, "300 °C": -122.6, "400 °C": -124.5}, "paths": [{"whole_spin": "doublet", "tries": 88, "path": "The lowest found. A lower one may exist.", "stages": [{"no_saddle_in_DFT": "On the potential the free reactants can fall together into the products' complex with no barrier. ωB97X-D3(BJ) single points at 17 places on that approach, from +2 to -113 kJ/mol over those molecules in their lowest spins, rise by 8 kJ/mol, so there may be a barrier of up to about that, but a search from their top found no saddle of this reaction."}], "lowest_complexes_found": [{"what": "the reactants' complex", "enthalpy_over_the_free_reactants_at_298_K_kJ_mol": {"ωB97M-V": -131.8, "PW6B95-D3(BJ)": -127.2, "PBE0-D3(BJ)": -126.9, "r²SCAN-D4": -147.8, "range": "20.9 kJ/mol, 16% of their mean size", "signs": "agree"}, "entropy_at_298_K_J_mol_K": -137.7, "parting": ["C–H 1.10 Å, order 0.91"], "forming": ["O–H 2.55 Å, order 0.00"], "other_bonds_between_the_two": ["Ir–O 1.95 Å, order 0.91"], "charge_on_the_first_reactants_atoms_e": 0.24, "spin_on_them": 0.83}]}], "rates": {"no_saddle": "The methods enter only by the reaction's free energy, so their agreement says nothing of the rate's error.", "°C": [100, 200, 300, 400], "log10_rate_constant_cm3_per_molecule_and_s": {"hard spheres": [-9.3, -9.2, -9.2, -9.1]}, "ωB97M-V_log10_chance_per_collision": [0.0, 0.0, 0.0, 0.0], "ωB97M-V_limited_at_300_°C_by": "the reactants' meeting, so this is only a ceiling, and the need to line up can make the real rate far lower"}, "doubts": ["Some of these results are doubtful; see the notes after them."], "notes_on_the_results": {"doubts": ["A stage of the doublet path has no saddle in DFT, and its rate takes that stage to be no bottleneck."]}, "run_times": ["search over shapes, conformers and spins, with the learned potential OrbMol-v2, 2 runs (27 to 28 atoms): 219 to 221 s each on 16 vCPUs (AMD EPYC).", "ωB97X-D3(BJ) relaxations and vibrations, and single points in four functionals, in PySCF, 2 runs (27 to 28 atoms): 4,936 to 8,792 s each on 8 vCPUs (Intel Xeon).", "search over shapes, conformers and spins, with the learned potential OrbMol-v2, 2 runs (2 to 3 atoms): 9 to 13 s each on 4 vCPUs (Intel Xeon).", "ωB97X-D3(BJ) relaxations and vibrations, and single points in four functionals, in PySCF, 2 runs (2 to 3 atoms): 7 to 18 s each on 4 vCPUs (AMD EPYC).", "search for a reaction's path, with the learned potential OrbMol-v2 (30 atoms): 1,142 s on 16 vCPUs (AMD EPYC).", "ωB97X-D3(BJ) single points along a path, and a saddle search from its top, in PySCF (30 atoms): 10,625 s on 16 vCPUs (Intel Xeon).", "ωB97X-D3(BJ) relaxation of a complex, its vibrations, and single points in four functionals, in PySCF (30 atoms): 5,121 s on 16 vCPUs (AMD EPYC)."]}